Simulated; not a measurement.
{"material": "P6₃/mmc MoSe₂(0001) on P-4m2 CdZnTe₂(100) [zincblende (110)]", "family": "junctions of semiconductors and insulators", "design": {"substrate": "CdZnTe2", "film": "MoSe2", "fit": 1}, "method": "One abrupt interface between two stoichiometric slabs in vacuum, at 0 K, with the film strained to the substrate. Indices are on the axes of each space group's standard setting. Each crystal was relaxed beforehand in r²SCAN+rVV10 in VASP. The learned potential PET-MAD ranked its faces and endings, and with D3 chose the arrangement, and but for magnetic metals and some other magnets set the film's thinning and inner displacements and each slab's far face, which DFT holds as they are. r²SCAN+rVV10 in our DFT code (PAW, 480 eV, dipole correction) relaxed up to 6 Å on each side of the interface, and the same atoms of each slab alone, for up to three pairs of endings. The values are those of the pair with the highest work of separation less the cost of its two cuts, which is the potential's less what the bare slabs gain in DFT. Band edges are those of the unstrained bulk crystals in HSE06, plus any spin–orbit shift from r²SCAN in VASP, lined up by the atoms' potentials in each slab's middle, and followed to the interface along any field there.", "check_against_measurements": {"summary": "The valence offsets were compared with published measurements on 103 pairs, whatever face was measured, and the conduction offsets on 40, many of them derived from measured gaps. They were 0.91 and 0.93 eV off (root mean square). Half of the valence offsets were within 0.38 eV, but 19 missed by over 1 eV, and the worst by 3.9 eV. Sorted afterwards, those with a face that is said to be made neutral by a partly filled plane, or with a warning of a field, did no better than predicting no change, and those with a gap of over 6 eV were about 1.2 eV off. The work and the dipole are unchecked. About a fifth of the library was added after this comparison: most of its magnets, ordered alloys and semimetals, every crystal of over 24 atoms, and those with Pr, Nd or a noble gas.", "properties": {"valence offset": {"bar": "missed, with a mean error in a change of 0.92 eV, against a bar of 0.35 and 1.76 for predicting no change", "least_change_taken_as_resolved": "0.95 eV"}, "conduction offset": {"bar": "missed, with a mean error in a change of 0.70 eV, against a bar of 0.35 and 1.42 for predicting no change", "least_change_taken_as_resolved": "0.95 eV"}}}, "warnings": ["Under this face, CdZnTe₂'s ordered cell has planes with unlike shares of Cd and Zn, where a random alloy's are alike. So its bare levels and the values belong to this ordering and ending, and needn't be the alloy's.", "CdZnTe₂ is a small ordered cell, which stands for a crystal whose mixed atoms are usually disordered. Its gap and band edges may differ from a random one's by a few tenths of an eV.", "Nothing tests how far the two crystals would react in time, or whether this interface could be grown. Other faces, endings or oxygen contents can give very different values."], "substrate": {"formula": "CdZnTe2", "space_group": "P-4m2", "lattice_lengths_A": [4.431, 4.431, 6.381], "face": "(100)", "cells_in_the_ending": 1, "outer_planes_before_relaxing": "CdTe, ZnTe at 2.2 Å", "on_the_relaxed_bare_face": "each element's outermost atom lies at a depth of 0.0 Å for Te, 0.7 Å for Cd and 2.3 Å for Zn", "hse06_gap_eV": 1.53, "r2scan_rvv10_gap_without_spin_orbit_coupling_eV": 1.36, "spin_orbit_coupling_included": true, "bare_ionisation_energy_eV": 5.32, "bare_electron_affinity_eV": 3.79}, "film": {"formula": "MoSe2", "space_group": "P6_3/mmc", "lattice_lengths_A": [3.31, 3.31, 13.126], "face": "(0001)", "cells_in_the_ending": 1, "outer_planes_before_relaxing": "Se, Mo at 1.7 Å", "on_the_relaxed_bare_face": "each element's outermost atom lies at a depth of 0.0 Å for Se and 1.7 Å for Mo", "note": "The lattice lengths are the unstrained crystal's, and the bare levels the strained film's.", "hse06_gap_eV": 1.4, "r2scan_rvv10_gap_without_spin_orbit_coupling_eV": 1.0, "spin_orbit_coupling_included": true, "bare_ionisation_energy_eV": 5.37, "bare_electron_affinity_eV": 3.97}, "fit": "12 cells of MoSe₂(0001) on 4 of CdZnTe₂(100), with [11-20] along [001], in 113.1 Å² and 224 atoms; the film is strained by +3.0% and −3.6% in the plane and +0.5% along its normal", "values": {"valence_offset_eV": -0.03, "conduction_offset_eV": -0.16, "work_of_separation_J_per_m2": 0.22, "shortest_distance_across_A": 3.51, "interface_dipole_eV": 0.02, "alignment": "between types I and II, as the two valence edges are nearly level"}, "standard_errors": {"work_of_separation_J_per_m2": 0.01, "valence_offset_eV": 0.08, "conduction_offset_eV": 0.08, "interface_dipole_eV": 0.03, "shortest_distance_across_A": 0.02}, "definitions": {"valence_offset_eV": "The film's valence edge less the substrate's.", "conduction_offset_eV": "The film's conduction edge less the substrate's.", "work_of_separation_J_per_m2": "The energy to part the interface into two relaxed slabs, with the film still strained.", "shortest_distance_across_A": "The shortest distance between an atom of the substrate and one of the film.", "interface_dipole_eV": "How far joining raises the film's levels against the substrate's, from where a common vacuum level puts them.", "standard_errors": "Rough allowances for tied endings, a field in a slab, charge in r²SCAN's bands or a semimetal's gap on the k-mesh. They aren't statistical, and leave out the method's own error."}, "search": ["the learned potential PET-MAD, with D3's dispersion, relaxed 32 placings of 2 pairs of endings, and has a work of separation of 0.25 J/m² for this one", "CdZnTe₂ ends, before relaxing and in one cell of its face, in CdTe, ZnTe at 2.2 Å", "MoSe₂ ends, before relaxing and in one cell of its face, in Se, Mo at 1.7 Å", "CdZnTe₂'s indices are on its ordered cell's axes, and its (100) is the (110) face of its parent zincblende"], "other_endings": ["in the same DFT with CdZnTe₂ ending in ZnTe, CdTe at 2.2 Å, which ranks 0.02 J/m² behind: valence offset +0.13 eV, conduction offset +0.00 eV, dipole +0.08 eV and work of separation 0.20 J/m², with a bare ionisation energy of 5.42 eV for CdZnTe₂ and Se–Te nearest across (its joined cell's furthest atom, of Zn, moved 0.73 Å)", "another pair of endings ties with the first, in this ranking or in the potential's alone, so its values could have come first"], "bonding": "shortest distance across 3.51 Å (Se–Te, the film's atom first); contacts within 1.17 times their covalent radii and 0.7 Å of both atoms' shortest: none", "structure": {"cell_A": [[0.0, 6.381, 0.0], [-17.722, 0.0, 0.0], [0.0, 0.0, 60.48]], "symbols": "Zn Te Cd Te Zn Te Cd Te Zn Te Cd Te Zn Te Cd Te Zn Te Cd Te Zn Te Cd Te Zn Te Cd Te Zn Te Cd Te Zn Te Cd Te Zn Te Cd Te Zn Te Cd Te Zn Te Cd Te Zn Te Cd Te Zn Te Cd Te Zn Te Cd Te Zn Te Cd Te Zn Te Cd Te Zn Te Cd Te Zn Te Cd Te Zn Te Cd Te Se Mo Se Se Mo Se Se Mo Se Se Mo Se Se Mo Se Se Mo Se Se Mo Se Se Mo Se Se Mo Se Se Mo Se Se Mo Se Se Mo Se Se Mo Se Se Mo Se Se Mo Se Se Mo Se Se Mo Se Se Mo Se Se Mo Se Se Mo Se Se Mo Se Se Mo Se Se Mo Se Se Mo Se Se Mo Se Se Mo Se Se Mo Se Se Mo Se Se Mo Se Se Mo Se Se Mo Se Se Mo Se Se Mo Se Se Mo Se Se Mo Se Se Mo Se Se Mo Se Se Mo Se Se Mo Se Se Mo Se Se Mo Se Se Mo Se Se Mo Se Se Mo Se Se Mo Se Se Mo Se Se Mo Se Se Mo Se", "substrate_atoms": 80, "positions_from_the_learned_potential_A": [[-11.08, 2.78, 7.61], [-13.29, 1.64, 6.82], [-13.29, 0.09, 9.17], [-11.08, 4.72, 9.34], [-11.08, 3.19, 11.49], [-13.29, 1.73, 11.49], [-13.29, 0.0, 13.71], [-11.08, 4.65, 13.71], [-11.08, 3.19, 15.92], [-13.29, 1.73, 15.92], [-13.29, 0.0, 18.14], [-11.08, 4.65, 18.14], [-11.08, 3.19, 20.35], [-13.29, 1.73, 20.35], [-13.28, 6.37, 22.54], [-11.06, 4.64, 22.56], [-11.08, 3.19, 24.79], [-13.29, 1.72, 24.77], [-13.28, 5.95, 26.49], [-11.08, 4.43, 27.08], [-6.65, 2.78, 7.61], [-8.86, 1.64, 6.82], [-8.86, 0.09, 9.17], [-6.65, 4.72, 9.34], [-6.65, 3.19, 11.49], [-8.86, 1.73, 11.49], [-8.86, 0.0, 13.71], [-6.65, 4.65, 13.71], [-6.65, 3.19, 15.92], [-8.86, 1.73, 15.92], [-8.86, 0.0, 18.14], [-6.65, 4.65, 18.14], [-6.65, 3.19, 20.35], [-8.86, 1.73, 20.35], [-8.85, 0.0, 22.56], [-6.64, 4.64, 22.58], [-6.65, 3.22, 24.84], [-8.85, 1.72, 24.79], [-8.87, 5.94, 26.52], [-6.62, 4.49, 27.11], [-2.22, 2.78, 7.61], [-4.43, 1.64, 6.82], [-4.43, 0.09, 9.17], [-2.22, 4.72, 9.34], [-2.22, 3.19, 11.49], [-4.43, 1.73, 11.49], [-4.43, 0.0, 13.71], [-2.22, 4.65, 13.71], [-2.22, 3.19, 15.92], [-4.43, 1.73, 15.92], [-4.43, 0.0, 18.14], [-2.22, 4.65, 18.14], [-2.22, 3.19, 20.35], [-4.43, 1.73, 20.35], [-4.42, 6.38, 22.56], [-2.2, 4.65, 22.57], [-2.21, 3.24, 24.83], [-4.42, 1.76, 24.76], [-4.43, 6.01, 26.49], [-2.22, 4.51, 27.1], [-15.51, 2.78, 7.61], [-0.0, 1.64, 6.82], [-17.72, 0.09, 9.17], [-15.51, 4.72, 9.34], [-15.51, 3.19, 11.49], [0.0, 1.73, 11.49], [0.0, 0.0, 13.71], [-15.51, 4.65, 13.71], [-15.51, 3.19, 15.92], [0.0, 1.73, 15.92], [0.0, 0.0, 18.14], [-15.51, 4.65, 18.14], [-15.51, 3.19, 20.35], [0.0, 1.73, 20.35], [-17.72, 0.01, 22.56], [-15.51, 4.65, 22.57], [-15.5, 3.21, 24.8], [-17.72, 1.74, 24.79], [-17.69, 5.97, 26.52], [-15.48, 4.45, 27.09], [-0.62, 1.6, 53.66], [-1.63, 3.2, 52.0], [-0.62, 1.6, 50.34], [-1.64, 3.2, 47.04], [-0.64, 1.6, 45.38], [-1.64, 3.2, 43.71], [-0.65, 1.6, 40.44], [-1.65, 3.2, 38.78], [-0.65, 1.6, 37.12], [-1.69, 3.18, 33.8], [-0.67, 1.59, 32.16], [-1.67, 3.18, 30.51], [-3.58, 3.2, 53.66], [-4.59, 4.79, 52.0], [-3.58, 3.2, 50.34], [-4.6, 4.79, 47.04], [-3.59, 3.2, 45.38], [-4.6, 4.79, 43.71], [-3.6, 3.2, 40.44], [-4.61, 4.79, 38.78], [-3.6, 3.2, 37.12], [-4.64, 4.78, 33.79], [-3.63, 3.19, 32.14], [-4.63, 4.78, 30.48], [-0.62, 4.79, 53.66], [-1.63, 0.01, 52.0], [-0.62, 4.79, 50.34], [-1.64, 0.01, 47.04], [-0.64, 4.79, 45.38], [-1.64, 0.01, 43.71], [-0.65, 4.79, 40.44], [-1.65, 0.0, 38.78], [-0.65, 4.79, 37.12], [-1.69, 0.0, 33.81], [-0.68, 4.79, 32.16], [-1.67, 0.0, 30.49], [-3.58, 0.01, 53.66], [-4.59, 1.6, 52.0], [-3.58, 0.01, 50.34], [-4.6, 1.6, 47.04], [-3.59, 0.01, 45.38], [-4.6, 1.6, 43.71], [-3.6, 0.0, 40.44], [-4.61, 1.6, 38.78], [-3.6, 0.01, 37.12], [-4.63, 1.59, 33.79], [-3.63, 0.0, 32.14], [-4.63, 1.6, 30.47], [-6.53, 1.6, 53.66], [-7.54, 3.2, 52.0], [-6.53, 1.6, 50.34], [-7.55, 3.2, 47.04], [-6.55, 1.6, 45.38], [-7.55, 3.2, 43.71], [-6.55, 1.6, 40.44], [-7.56, 3.2, 38.78], [-6.55, 1.6, 37.12], [-7.58, 3.19, 33.8], [-6.58, 1.59, 32.14], [-7.6, 3.19, 30.49], [-9.48, 3.2, 53.66], [-10.49, 4.79, 52.0], [-9.49, 3.2, 50.34], [-10.51, 4.79, 47.04], [-9.5, 3.2, 45.38], [-10.51, 4.79, 43.71], [-9.51, 3.2, 40.44], [-10.51, 4.79, 38.78], [-9.51, 3.2, 37.12], [-10.55, 4.79, 33.8], [-9.53, 3.19, 32.16], [-10.53, 4.8, 30.52], [-6.53, 4.79, 53.66], [-7.54, 0.01, 52.0], [-6.53, 4.79, 50.34], [-7.55, 0.01, 47.04], [-6.55, 4.79, 45.38], [-7.55, 0.01, 43.71], [-6.55, 4.79, 40.44], [-7.56, 0.0, 38.78], [-6.55, 4.79, 37.12], [-7.58, 0.0, 33.8], [-6.58, 4.79, 32.13], [-7.6, 0.0, 30.48], [-9.48, 0.01, 53.66], [-10.49, 1.6, 52.0], [-9.49, 0.01, 50.34], [-10.51, 1.6, 47.04], [-9.5, 0.01, 45.38], [-10.51, 1.6, 43.71], [-9.51, 0.0, 40.44], [-10.51, 1.6, 38.78], [-9.51, 0.01, 37.12], [-10.55, 1.6, 33.81], [-9.53, 0.01, 32.16], [-10.54, 1.6, 30.48], [-12.44, 1.6, 53.66], [-13.45, 3.2, 52.0], [-12.44, 1.6, 50.34], [-13.46, 3.2, 47.04], [-12.45, 1.6, 45.38], [-13.46, 3.2, 43.71], [-12.46, 1.6, 40.44], [-13.47, 3.2, 38.78], [-12.46, 1.6, 37.12], [-13.49, 3.19, 33.79], [-12.49, 1.6, 32.14], [-13.49, 3.19, 30.48], [-15.39, 3.2, 53.66], [-16.4, 4.79, 52.0], [-15.39, 3.2, 50.34], [-16.41, 4.79, 47.04], [-15.41, 3.2, 45.38], [-16.41, 4.79, 43.71], [-15.41, 3.2, 40.44], [-16.42, 4.79, 38.78], [-15.41, 3.2, 37.12], [-16.44, 4.79, 33.8], [-15.44, 3.19, 32.14], [-16.46, 4.79, 30.51], [-12.44, 4.79, 53.66], [-13.45, 0.01, 52.0], [-12.44, 4.79, 50.34], [-13.46, 0.01, 47.04], [-12.45, 4.79, 45.38], [-13.46, 0.01, 43.71], [-12.46, 4.79, 40.44], [-13.47, 0.0, 38.78], [-12.46, 4.79, 37.12], [-13.49, 0.01, 33.79], [-12.49, 4.79, 32.14], [-13.49, 0.0, 30.47], [-15.39, 0.01, 53.66], [-16.4, 1.6, 52.0], [-15.39, 0.01, 50.34], [-16.41, 1.6, 47.04], [-15.41, 0.01, 45.38], [-16.41, 1.6, 43.71], [-15.41, 0.0, 40.44], [-16.42, 1.6, 38.78], [-15.41, 0.01, 37.12], [-16.44, 1.6, 33.8], [-15.44, 0.01, 32.14], [-16.45, 1.6, 30.48]], "relaxed_positions_A": [[-11.08, 2.78, 7.61], [-13.29, 1.64, 6.82], [-13.29, 0.09, 9.17], [-11.08, 4.72, 9.34], [-11.08, 3.19, 11.49], [-13.29, 1.73, 11.49], [-13.29, 0.0, 13.71], [-11.08, 4.65, 13.71], [-11.08, 3.19, 15.92], [-13.29, 1.73, 15.92], [-13.29, 0.0, 18.14], [-11.08, 4.65, 18.14], [-11.08, 3.19, 20.35], [-13.29, 1.73, 20.35], [-13.29, 6.37, 22.55], [-11.06, 4.65, 22.55], [-11.08, 3.21, 24.78], [-13.29, 1.72, 24.77], [-13.28, 5.96, 26.49], [-11.08, 4.43, 27.08], [-6.65, 2.78, 7.61], [-8.86, 1.64, 6.82], [-8.86, 0.09, 9.17], [-6.65, 4.72, 9.34], [-6.65, 3.19, 11.49], [-8.86, 1.73, 11.49], [-8.86, 0.0, 13.71], [-6.65, 4.65, 13.71], [-6.65, 3.19, 15.92], [-8.86, 1.73, 15.92], [-8.86, 0.0, 18.14], [-6.65, 4.65, 18.14], [-6.65, 3.19, 20.35], [-8.86, 1.73, 20.35], [-8.85, 0.01, 22.56], [-6.64, 4.65, 22.57], [-6.65, 3.23, 24.84], [-8.85, 1.73, 24.79], [-8.87, 5.94, 26.5], [-6.62, 4.49, 27.12], [-2.22, 2.78, 7.61], [-4.43, 1.64, 6.82], [-4.43, 0.09, 9.17], [-2.22, 4.72, 9.34], [-2.22, 3.19, 11.49], [-4.43, 1.73, 11.49], [-4.43, 0.0, 13.71], [-2.22, 4.65, 13.71], [-2.22, 3.19, 15.92], [-4.43, 1.73, 15.92], [-4.43, 0.0, 18.14], [-2.22, 4.65, 18.14], [-2.22, 3.19, 20.35], [-4.43, 1.73, 20.35], [-4.42, 6.38, 22.56], [-2.21, 4.65, 22.57], [-2.21, 3.24, 24.83], [-4.42, 1.76, 24.77], [-4.43, 6.01, 26.48], [-2.22, 4.51, 27.12], [-15.51, 2.78, 7.61], [-0.0, 1.64, 6.82], [-17.72, 0.09, 9.17], [-15.51, 4.72, 9.34], [-15.51, 3.19, 11.49], [0.0, 1.73, 11.49], [0.0, 0.0, 13.71], [-15.51, 4.65, 13.71], [-15.51, 3.19, 15.92], [0.0, 1.73, 15.92], [0.0, 0.0, 18.14], [-15.51, 4.65, 18.14], [-15.51, 3.19, 20.35], [0.0, 1.73, 20.35], [-17.72, 0.01, 22.57], [-15.51, 4.65, 22.56], [-15.5, 3.22, 24.8], [-17.72, 1.74, 24.79], [-17.69, 5.96, 26.5], [-15.48, 4.45, 27.1], [-0.65, 1.6, 53.54], [-1.66, 3.2, 51.89], [-0.65, 1.6, 50.23], [-1.67, 3.2, 46.93], [-0.67, 1.6, 45.26], [-1.67, 3.2, 43.6], [-0.67, 1.6, 40.33], [-1.68, 3.2, 38.67], [-0.67, 1.6, 37.0], [-1.69, 3.19, 33.83], [-0.67, 1.59, 32.17], [-1.67, 3.18, 30.51], [-3.6, 3.2, 53.54], [-4.61, 4.79, 51.89], [-3.61, 3.2, 50.23], [-4.63, 4.79, 46.93], [-3.62, 3.2, 45.26], [-4.63, 4.79, 43.6], [-3.63, 3.2, 40.33], [-4.63, 4.79, 38.67], [-3.63, 3.2, 37.0], [-4.63, 4.78, 33.8], [-3.62, 3.19, 32.15], [-4.63, 4.79, 30.49], [-0.65, 4.79, 53.54], [-1.66, 0.01, 51.89], [-0.65, 4.79, 50.23], [-1.67, 0.01, 46.93], [-0.67, 4.79, 45.26], [-1.67, 0.01, 43.6], [-0.67, 4.79, 40.33], [-1.68, 0.01, 38.67], [-0.67, 4.79, 37.0], [-1.69, -0.0, 33.82], [-0.68, 4.78, 32.17], [-1.67, 0.0, 30.5], [-3.6, 0.01, 53.54], [-4.61, 1.6, 51.89], [-3.61, 0.01, 50.23], [-4.63, 1.6, 46.93], [-3.62, 0.01, 45.26], [-4.63, 1.6, 43.6], [-3.63, 0.01, 40.33], [-4.63, 1.6, 38.67], [-3.63, 0.01, 37.0], [-4.63, 1.59, 33.81], [-3.62, 0.0, 32.15], [-4.63, 1.59, 30.48], [-6.56, 1.6, 53.54], [-7.57, 3.2, 51.89], [-6.56, 1.6, 50.23], [-7.58, 3.2, 46.93], [-6.57, 1.6, 45.26], [-7.58, 3.2, 43.6], [-6.58, 1.6, 40.33], [-7.59, 3.2, 38.67], [-6.58, 1.6, 37.0], [-7.58, 3.19, 33.81], [-6.58, 1.6, 32.15], [-7.6, 3.18, 30.5], [-9.51, 3.2, 53.54], [-10.52, 4.79, 51.89], [-9.51, 3.2, 50.23], [-10.53, 4.79, 46.93], [-9.53, 3.2, 45.26], [-10.53, 4.79, 43.6], [-9.53, 3.2, 40.33], [-10.54, 4.79, 38.67], [-9.53, 3.2, 37.0], [-10.54, 4.79, 33.83], [-9.53, 3.19, 32.17], [-10.53, 4.8, 30.53], [-6.56, 4.79, 53.54], [-7.57, 0.01, 51.89], [-6.56, 4.79, 50.23], [-7.58, 0.01, 46.93], [-6.57, 4.79, 45.26], [-7.58, 0.01, 43.6], [-6.58, 4.79, 40.33], [-7.59, 0.01, 38.67], [-6.58, 4.79, 37.0], [-7.57, 0.0, 33.81], [-6.58, 4.78, 32.14], [-7.59, 0.0, 30.49], [-9.51, 0.01, 53.54], [-10.52, 1.6, 51.89], [-9.51, 0.01, 50.23], [-10.53, 1.6, 46.93], [-9.53, 0.01, 45.26], [-10.53, 1.6, 43.6], [-9.53, 0.01, 40.33], [-10.54, 1.6, 38.67], [-9.53, 0.01, 37.0], [-10.55, 1.6, 33.82], [-9.53, 0.01, 32.17], [-10.53, 1.6, 30.5], [-12.47, 1.6, 53.54], [-13.47, 3.2, 51.89], [-12.47, 1.6, 50.23], [-13.49, 3.2, 46.93], [-12.48, 1.6, 45.26], [-13.49, 3.2, 43.6], [-12.49, 1.6, 40.33], [-13.49, 3.2, 38.67], [-12.49, 1.6, 37.0], [-13.49, 3.19, 33.81], [-12.48, 1.6, 32.15], [-13.49, 3.19, 30.49], [-15.42, 3.2, 53.54], [-16.43, 4.79, 51.89], [-15.42, 3.2, 50.23], [-16.44, 4.79, 46.93], [-15.43, 3.2, 45.26], [-16.44, 4.79, 43.6], [-15.44, 3.2, 40.33], [-16.45, 4.79, 38.67], [-15.44, 3.2, 37.0], [-16.44, 4.79, 33.82], [-15.44, 3.19, 32.15], [-16.47, 4.79, 30.52], [-12.47, 4.79, 53.54], [-13.47, 0.01, 51.89], [-12.47, 4.79, 50.23], [-13.49, 0.01, 46.93], [-12.48, 4.79, 45.26], [-13.49, 0.01, 43.6], [-12.49, 4.79, 40.33], [-13.49, 0.01, 38.67], [-12.49, 4.79, 37.0], [-13.49, 0.0, 33.8], [-12.49, 4.79, 32.15], [-13.49, 0.0, 30.48], [-15.42, 0.01, 53.54], [-16.43, 1.6, 51.89], [-15.42, 0.01, 50.23], [-16.44, 1.6, 46.93], [-15.43, 0.01, 45.26], [-16.44, 1.6, 43.6], [-15.44, 0.01, 40.33], [-16.45, 1.6, 38.67], [-15.44, 0.01, 37.0], [-16.44, 1.6, 33.82], [-15.44, 0.0, 32.15], [-16.45, 1.6, 30.49]], "largest_force_eV_per_A": 0.04}, "run_times": ["structure search with the learned potential PET-MAD and D3 (224 atoms): 299 s on 16 vCPUs (AMD EPYC).", "r²SCAN+rVV10 potentials and edges of a bulk crystal in our DFT code, 2 runs (4 to 6 atoms): 5 s each on 16 vCPUs (AMD EPYC).", "HSE06 band edges of a bulk crystal in our DFT code, 2 runs (4 to 6 atoms): 8 to 9 s each on 16 vCPUs (AMD EPYC).", "r²SCAN+rVV10 relaxation of a slab in our DFT code, 2 runs (224 atoms): 512 to 785 s each on 60 vCPUs (AMD EPYC, Intel Xeon).", "r²SCAN+rVV10 single point of a slab in our DFT code, 2 runs (224 atoms): 281 to 332 s each on 60 vCPUs (AMD EPYC, Intel Xeon).", "r²SCAN+rVV10 relaxation of a slab in our DFT code, 3 runs (80 to 144 atoms): 87 to 508 s each on 16 vCPUs (AMD EPYC).", "r²SCAN+rVV10 single point of a slab in our DFT code, 3 runs (80 to 144 atoms): 115 to 294 s each on 16 vCPUs (AMD EPYC)."]}